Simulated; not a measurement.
{"formula": "Mg2Zr3Pd3", "space_group": "P6_3/mcm", "property": "plasma frequency and Fermi velocity", "method": {"name": "r²SCAN", "program": "The DFT code and BoltzTraP2 26.3.1", "known_error": "In our tests on 28 metals, its plasma frequencies missed the measured ones by 13% in the median and were mostly too high, most of all in the magnets Fe and FeSn, at 1.7 and 2.6 times the measured."}, "notes": ["BoltzTraP2 interpolated the bands from 952 irreducible k-points. The sums over the Fermi surface are at 300 K, without spin–orbit coupling. The plasma frequency is Drude's, unscreened. All electrons are taken to have one mean free path λ, which isn't calculated. Correlations that make electrons heavier are left out."], "structure": {"cell": {"a": 7.972, "c": 5.473}, "sites": [["Mg", "4d", "1/3", "2/3", 0], ["Zr", "6g", 0.2487, 0, 0.25], ["Pd", "6g", 0.6038, 0, 0.25]], "relaxed_in": "r²SCAN", "starting_structure": "a guess, made by putting other elements into another crystal's structure, and relaxing or resizing it with learned potentials"}, "values": {"plasma_frequency_eV": 2.79, "rms_fermi_velocity_1e5_m_per_s": 2.26, "resistivity_times_mean_free_path_1e-16_ohm_m2": 15.9, "lowest_plasma_frequency_eV": 2.51, "highest_plasma_frequency_eV": 3.29, "resistivity_times_mean_free_path_along_best_axis_1e-16_ohm_m2": 12.0, "resistivity_times_mean_free_path_along_worst_axis_1e-16_ohm_m2": 19.0}, "ground_state": {"method": "r²SCAN", "program": "dft", "energy_above_hull_meV_per_atom": 2, "magnetic_order": "none"}, "notes_on_the_results": {"notes": ["The plasma frequency is 2.51 eV in the ab plane and 3.29 along c, with a root mean square of 2.79. On their own k-mesh, these sums have 1.10 states per eV and atom at the Fermi level.", "The resistivity times λ is 19.0 × 10⁻¹⁶ Ω m² in the ab plane and 12.0 along c, with a harmonic mean of 15.9."]}, "run_times": {"this_property": ["r²SCAN single point with band energies, 10 runs (16 atoms, 175 k-points): from 10 s (bands at 35 k-points) to 38 s (bands at 320 k-points) on 16 vCPUs (AMD EPYC), summing to 4.3 min.", "BoltzTraP2, band interpolation and Boltzmann transport, 5 runs (16 atoms, 10 bands): from 2 s (84 irreducible k-points) to 12 s (952 irreducible k-points) on 4 vCPUs (AMD EPYC), summing to 25 s.", "Together these used 70 vCPU-minutes."]}}